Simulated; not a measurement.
{"formula": "Gd3CO2", "space_group": "Immm", "property": "magnetic ground state among collinear orders", "method": {"name": "r²SCAN", "program": "dft", "known_error": "On compounds whose moments are Gd's in our tests, it told rightly whether a magnet has a net moment or is an antiferromagnet in 74 of 88, and gave a net moment to 14 of the 68 antiferromagnets. Its competing phases and elements may have used any of our builds. Put on one zero, their energies agreed within 0.13 meV per atom in nine of ten, but about one magnetic run in fifty ended in another state."}, "notes": ["The moments are spins alone, and a site's is that within a sphere whose radius is about 0.4 of its atom's shortest bond.", "A label such as Gd1 counts that element's sites, in the structure's order.", "Without a U, r²SCAN can turn an insulating oxide or halide with moments into a metal.", "r²SCAN can choose the wrong magnetic order in a metal."], "caution": "Some of these results are doubtful; see the notes after them.", "structure": {"cell": {"a": 3.537, "b": 4.966, "c": 10.536}, "sites": [["Gd", "2a", 0, 0, 0], ["Gd", "4i", 0, 0, 0.3369], ["C", "2d", 0.5, 0, 0.5], ["O", "4j", 0.5, 0, 0.1634]], "relaxed_in": "r²SCAN", "starting_structure": "a guess, made by putting other elements into another crystal's structure, and relaxing or resizing it with learned potentials"}, "values": {"magnetic_order": "antiferromagnetic", "kind_of_order_is_decided_in_this_method": true, "net_moment_μB_per_formula_unit": 0.0, "site_moments_μB": {"Gd1": [6.93, -6.93], "Gd2": [6.95, -6.95], "C": [0.19, -0.19]}, "list_of_orders": [{"order": "the ground state's order (spins opposed in none of the Gd2–Gd2 pairs at 3.44 Å, none of the Gd1–Gd2 pairs at 3.50 Å, all at 3.55 Å, none of the Gd2–Gd2 pairs at 4.97 Å and all of the Gd1–Gd2 pairs at 5.01 Å)", "energy_meV_per_magnetic_atom": -16.7}, {"order": "spins opposed in none of the Gd2–Gd2 pairs at 3.44 Å, all of the Gd1–Gd2 pairs at 3.50 Å, none at 3.55 Å, none of the Gd2–Gd2 pairs at 4.97 Å and none of the Gd1–Gd2 pairs at 5.01 Å", "energy_meV_per_magnetic_atom": -8.7}, {"order": "spins opposed in all of the Gd2–Gd2 pairs at 3.44 Å, half of the Gd1–Gd2 pairs at 3.50 Å, none at 3.55 Å, all of the Gd2–Gd2 pairs at 4.97 Å and none of the Gd1–Gd2 pairs at 5.01 Å", "energy_meV_per_magnetic_atom": -8.6}, {"order": "spins opposed in none of the Gd2–Gd2 pairs at 3.44 Å, half of the Gd1–Gd2 pairs at 3.50 Å, none at 3.55 Å, all of the Gd2–Gd2 pairs at 4.97 Å and all of the Gd1–Gd2 pairs at 5.01 Å", "energy_meV_per_magnetic_atom": -7.4}, {"order": "parallel spins", "energy_meV_per_magnetic_atom": 0}]}, "ground_state": {"method": "r²SCAN", "program": "dft", "energy_above_hull_meV_per_atom": 0}, "notes_on_the_results": {"notes": ["By their coarse meshes of k-points, the list's energies can be several meV off.", "Spins are parallel out to 3.50 Å, and opposed in all of the Gd1–Gd2 pairs at 3.55 Å and in all of the Gd2–Gd2 pairs at 3.56 Å. The spins form (001) layers 1.8 Å apart, three up and three down. The pairs that O bridges at over 140° are Gd–O–Gd at 4.97 Å (180°), all parallel; and Gd–O–Gd at 5.01 Å (178°), all opposed.", "This is the lowest state found from 11 collinear starts. The list's distances and energies, per Gd, are from rougher runs with fewer k-points, on the structure relaxed from parallel spins. With the two compared states relaxed and with the full k-points, this state lies 17.6 meV per Gd below parallel spins. The list leaves out further states, from −7.2 up."]}}